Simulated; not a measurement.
{"formula": "MgMn4Pd15", "space_group": "P4/mmm", "property": "orbital make-up of the electronic states", "method": {"name": "r²SCAN, with Löwdin's projections of the states", "program": "our DFT code", "known_error": "In our tests on 61 crystals, our DFT code and VASP agreed within 0.05 eV on a centre and 1 point on a share nine times in ten, but another choice of orbitals often changes a share by 10 to 60% of itself, and typically moves a centre by 0.1 eV, or by 0.3 for an early metal's d and 0.7 for a metal's p."}, "notes": ["Our DFT code projects the states on free atoms' orbitals, made orthogonal by Löwdin's method, and our own script averages over energy, so counts and shares are approximate.", "A shell's centre is the mean energy of the middle 80% of its filled states, over all its element's atoms, and its marks are the means around their 10% and 90% points. Its count includes its share of the bonds, so a formally empty shell has one too.", "Energies are from the Fermi level, and states are counted down to −12 eV. A shell may have gaps between its marks, so its centre is a mean and needn't be a level. Weight in a distant band can pull a mark far out, and the centre too.", "Densities of states are of both spins, and are converged to about 5%, except beside narrow peaks and in dips. Those at the Fermi level are averaged over about 0.1 eV, so beside a steep edge they take in its tail.", "The rest of the states lies in shells that aren't named, such as most elements' outer s, or in no orbital, as between the atoms. Most metals' empty p shells aren't projected on, so their neighbours' counts and shares take in part of that weight.", "The remaining notes are on the crystal's structure and ground state.", "r²SCAN can give a metal moments that are too large, or that the real one lacks, and can choose the wrong order."], "values": {"filled_shells": {"Mn 3d": {"electrons_per_atom": 5.4, "centre_eV": -2.95, "lower_mark_eV": -4.7, "upper_mark_eV": -1.1}, "Pd 4d": {"electrons_per_atom": 9.4, "centre_eV": -2.66, "lower_mark_eV": -4.6, "upper_mark_eV": -0.8}}, "states_at_the_fermi_level_per_eV_per_atom": 0.83, "mean_states_per_eV_per_atom_in_ranges_from_the_fermi_level": {"−1.5 to 0 eV": 1.41, "−0.3 to 0 eV": 1.01, "0 to 0.3 eV": 0.6, "0 to 1.5 eV": 0.32}, "shares_at_the_fermi_level_percent": {"Pd 4d": 78, "Mn 3d": 5, "the rest": 17}, "states_at_the_fermi_level_per_eV_per_atom_of_its_element": {"Mn 3d": 0.2, "Pd 4d": 0.87}}, "structure": {"cell": {"a": 3.905, "c": 19.561}, "sites": [["Mg", "1a", 0, 0, 0], ["Mn", "2g", 0, 0, 0.2009], ["Mn", "2g", 0, 0, 0.4004], ["Pd", "1c", 0.5, 0.5, 0], ["Pd", "2e", 0, 0.5, 0.5], ["Pd", "2h", 0.5, 0.5, 0.2013], ["Pd", "2h", 0.5, 0.5, 0.4004], ["Pd", "4i", 0, 0.5, 0.1018], ["Pd", "4i", 0, 0.5, 0.3008]], "relaxed_in": "r²SCAN", "starting_structure": "a guess, made by putting other elements into another crystal's structure, and relaxing or resizing it with learned potentials"}, "ground_state": {"method": "r²SCAN", "program": "our DFT code", "energy_above_hull_meV_per_atom": 2, "magnetic_order": "antiferromagnetic"}, "notes_on_the_results": {"notes": ["Within 1.5 eV of the Fermi level the density of states, per eV and atom and averaged over about 0.1 eV, is highest (2.09) at the lower end of that range. Within 1.5 eV of the Fermi level it is lowest (0.16) at the upper end of that range."]}, "run_times": {"this_property": ["Our DFT code, r²SCAN single point with density of states (20 atoms, 243 k-points, 1,156-point k-mesh for the density of states, spin-polarised): 5.5 min on 16 vCPUs (Intel Xeon)."]}}